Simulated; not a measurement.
{"series": "Single impacts of Ar on α-quartz SiO₂(0001) with 9.7 geminal silanols per nm², after adding 5.6 HF per nm², along the normal, aimed at a point 0.1 Å from the highest Si atom", "what_changes": "the impact's energy", "about": "These values are gathered from the members' own records, and the series may have further members that aren't given here. A pair of members is compared in the methods that have both. The methods disagree on it if two put it in opposite orders, each by more than any stated margin, and it's otherwise too close to tell if one is within that margin. Signs are counted likewise. A percentage is null where the mean size is within the margin. Agreement between methods doesn't show that they're right.", "quantities": [{"quantity": "the share of its energy that the projectile takes away, in %", "methods_and_checks": ["Each value is from one trajectory of a neutral atom into a slab at rest, by Born–Oppenheimer dynamics in VASP in the functional that is named. It hasn't been checked against measurements. The periodic cells are small, which can change what leaves and the damage. Such cells were tested against much larger ones with Ar, on a learned potential. Where either cell lost an atom off its top, both lost as many in about 70%. The counts of broken bonds differed by 28% of their mean. Bonds are judged by distance."], "members": [{"member": "25 eV", "note": "In r²SCAN: The Ar is reflected, and keeps 0.88 eV (3.5% of its energy). Knocked off the top: H₂O (from the loose H₃O), H₂O (loose before the impact) and H₂O (loose before the impact). Once relaxed, atoms of the slab that have moved by over 1 Å: 6 O, 2 F and 13 H (the deepest began 1.9 Å beneath the host's top), of which 2 took a like atom's place (2 with no change of bonds, as when a group turns). The furthest move is 7.34 Å. Bonds between its remaining atoms that are broken: 1 Si–O, 1 Si–F and 1 O–H. New ones: 2 O–H and 1 Si–F (0.97 to 1.58 Å). Its own record lists a doubt.", "r²SCAN": 3.5}, {"member": "50 eV", "note": "In r²SCAN: The Ar is reflected, and keeps 1.82 eV (3.6% of its energy). Knocked off the top: H₂O (loose before the impact), H₂O (from the loose H₃O) and H₂O (loose before the impact). Once relaxed, atoms of the slab that have moved by over 1 Å: 4 O, 2 F and 14 H (the deepest began 0.4 Å beneath the host's top), of which 3 took a like atom's place (3 with no change of bonds, as when a group turns). The furthest move is 8.03 Å. Bonds between its remaining atoms that are broken: 1 Si–F. New ones: 1 F–H (0.95 Å). Still in the cell, but no longer within a bond's length of the slab: HF. Its own record lists a doubt.", "r²SCAN": 3.6}]}, {"quantity": "the projectile's greatest depth beneath the host's highest atom, in Å", "methods_and_checks": ["Each value is from one trajectory of a neutral atom into a slab at rest, by Born–Oppenheimer dynamics in VASP in the functional that is named. It hasn't been checked against measurements."], "members": [{"member": "25 eV", "note": "Its own record lists a doubt.", "r²SCAN": -1.21}, {"member": "50 eV", "note": "Its own record lists a doubt.", "r²SCAN": -0.73}]}, {"quantity": "the greatest kinetic energy of any of the slab's atoms, in eV", "methods_and_checks": ["Each value is from one trajectory of a neutral atom into a slab at rest, by Born–Oppenheimer dynamics in VASP in the functional that is named. It hasn't been checked against measurements."], "members": [{"member": "25 eV", "note": "Its own record lists a doubt.", "r²SCAN": 11.08}, {"member": "50 eV", "note": "Its own record lists a doubt.", "r²SCAN": 21.19}]}, {"quantity": "the potential energy at the step with the greatest force on the projectile, in eV", "methods_and_checks": ["Single points in VASP on structures from one r²SCAN trajectory for each member, counted from the slab at rest and the projectile far away. All the methods share those structures, and what an impact leaves is partly chance, so their agreement doesn't make a jump between members a trend. No such energy has been checked against a measurement."], "members": [{"member": "25 eV", "note": "Its own record lists a doubt.", "r²SCAN": 7.01, "r²SCAN+rVV10": 6.94, "PBEsol": 6.58, "RPBE": 7.27}, {"member": "50 eV", "note": "Its own record lists a doubt.", "r²SCAN": 13.2, "r²SCAN+rVV10": 13.1, "PBEsol": 12.38, "RPBE": 13.34, "HSE06": 13.26}], "agreement": {"margin": 0.2, "all methods": {"on_each_member's_sign": {"agree": 2, "disagree": 0}, "on_each_pair's_order": {"agree": 1, "disagree": 0}}, "r²SCAN+rVV10 against r²SCAN": {"on_each_member's_sign": {"agree": 2, "disagree": 0}, "on_each_pair's_order": {"agree": 1, "disagree": 0}, "mean_difference": -0.085, "mean_absolute_difference_as_percent_of_the_mean_size": 0.8, "mean_absolute_difference_in_changes_between_members_as_percent_of_their_mean_size": 0.5}, "PBEsol against r²SCAN": {"on_each_member's_sign": {"agree": 2, "disagree": 0}, "on_each_pair's_order": {"agree": 1, "disagree": 0}, "mean_difference": -0.625, "mean_absolute_difference_as_percent_of_the_mean_size": 6.2, "mean_absolute_difference_in_changes_between_members_as_percent_of_their_mean_size": 6.3}, "RPBE against r²SCAN": {"on_each_member's_sign": {"agree": 2, "disagree": 0}, "on_each_pair's_order": {"agree": 1, "disagree": 0}, "mean_difference": 0.2, "mean_absolute_difference_as_percent_of_the_mean_size": 2.0, "mean_absolute_difference_in_changes_between_members_as_percent_of_their_mean_size": 1.9}}}, {"quantity": "the lasting energy of the relaxed slab and of all that left it, in eV", "methods_and_checks": ["Single points in VASP on structures from one r²SCAN trajectory for each member, counted from the slab at rest and the projectile far away. All the methods share those structures, and what an impact leaves is partly chance, so their agreement doesn't make a jump between members a trend. No such energy has been checked against a measurement. The periodic cells are small, which can change what leaves and the damage. Such cells were tested against much larger ones with Ar, on a learned potential. Where either cell lost an atom off its top, both lost as many in about 70%. The counts of broken bonds differed by 28% of their mean. Bonds are judged by distance."], "members": [{"member": "25 eV", "note": "Its own record lists a doubt.", "r²SCAN": 2.24, "r²SCAN+rVV10": 2.6, "PBEsol": 2.47, "RPBE": 0.96}, {"member": "50 eV", "note": "Its own record lists a doubt.", "r²SCAN": 2.17, "r²SCAN+rVV10": 2.53, "PBEsol": 2.43, "RPBE": 0.81}], "agreement": {"margin": 0.3, "all methods": {"on_each_member's_sign": {"agree": 2, "disagree": 0}, "on_each_pair's_order": {"agree": 0, "disagree": 0, "too_close_to_tell": 1}}, "r²SCAN+rVV10 against r²SCAN": {"on_each_member's_sign": {"agree": 2, "disagree": 0}, "on_each_pair's_order": {"agree": 0, "disagree": 0, "too_close_to_tell": 1}, "mean_difference": 0.36, "mean_absolute_difference_as_percent_of_the_mean_size": 16.3, "mean_absolute_difference_in_changes_between_members_as_percent_of_their_mean_size": null}, "PBEsol against r²SCAN": {"on_each_member's_sign": {"agree": 2, "disagree": 0}, "on_each_pair's_order": {"agree": 0, "disagree": 0, "too_close_to_tell": 1}, "mean_difference": 0.245, "mean_absolute_difference_as_percent_of_the_mean_size": 11.1, "mean_absolute_difference_in_changes_between_members_as_percent_of_their_mean_size": null}, "RPBE against r²SCAN": {"on_each_member's_sign": {"agree": 2, "disagree": 0}, "on_each_pair's_order": {"agree": 0, "disagree": 0, "too_close_to_tell": 1}, "mean_difference": -1.32, "mean_absolute_difference_as_percent_of_the_mean_size": 59.9, "mean_absolute_difference_in_changes_between_members_as_percent_of_their_mean_size": null}}}]}